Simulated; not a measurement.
{"property": "local vibrational modes of a defect", "host": "zinc-blende AlAs", "formula": "AlAs", "defect": "a vacancy of As paired with an interstitial H", "symbol": "v_As–H_i", "charge": "+2", "space_group_of_the_host": "F-43m", "series": ["Local modes of an interstitial H paired with another defect, in zinc-blende AlAs", "Local modes of v_As–H_i in zinc-blende AlAs, by charge", "Local modes of v_As–H_i(+2) across hosts"], "method": "Every value is calculated by DFT, and not measured, in the plane-wave PAW program VASP 6.6.1, and is in the meta-GGA r²SCAN unless it's under another method's name. The cell has 64 sites, on the lattice of r²SCAN in our DFT code, with a shifted 2×2×2 k-mesh, a cutoff of 500 eV and the PAW files Al, As_GW and H_GW. Its charge has a uniform background, and its forces no correction for that. Each run began with a rough one in PBEsol, from neutral atoms, whose mismatch in charge can set off a BRMIX warning there. The form and spin that it starts from were the lowest at this charge in HSE06, in a search of many sites, shapes and spins in our DFT code, on an earlier build, in which this charge is stable for some Fermi levels. That leaves out states whose carrier spreads into the host's bands. Such a search misses a lower form in about 4% of cases. r²SCAN relaxed that start, and moved the light atom (H#1) by ±0.02 Å along three axes. The other force constants began as the perfect supercell's in r²SCAN, with guessed springs for new bonds. Those that a local mode needs were then calculated, by further moves along it, until at least 95% of it lay along calculated moves. That analysis is by our own code. To compare methods, r²SCAN, the screened hybrid HSE06 and the GGAs PBEsol and RPBE were each set to relax the defect in a cell of 64 sites with one k-point, and to move it there along the highest of those modes, up to three (only the highest of a degenerate set), allowing for a small change in their shape. All keep that one lattice. Each method's own would change its values. A stretch's anharmonic levels solve Schrödinger's equation on r²SCAN's curve along that mode alone. That leaves out its coupling to bends, rotation and the neighbours' own motion, which matters most for H between two atoms or in a strong hydrogen bond. There is no dispersion term, spin–orbit coupling, temperature or zero-point expansion of the lattice.", "lab_check": "For modes of H, r²SCAN passed a check against 43 measured lines, mostly stretches, in Si, Ge, III–V and II–VI compounds and oxides. Taking the anharmonic fundamental where one is given, it was 3.3% off on average and 12% at worst, and its changes between defects in one host were 15% off, with the right sign in all 61 that were over 3%. Ten of those stretches have only a harmonic value, which was 5% too high on average. With the same anharmonic shifts, HSE06 was about 4% off (mostly too high), PBEsol 6% (mostly too low) and RPBE 3%. Over both H and heavier atoms, 45 isotope shifts were 4.6% off. Most of the measured lines were read in abstracts, reviews and tables, and no mode in a gap of the host's bands was among them.", "known_error": "No larger cell was tried in this host. In silicon, a cell of this size with this k-mesh mostly gave wavenumbers up to 3% lower than one of 216 sites, and another structure for H beside Pt or Ag. Harder PAW files at 950 eV changed 115 defects' modes by 0.5% on average and 7% at most. Moving every atom changed three defects' by at most 0.2%. A mode near a band's edge can count as local in one cell and not in another, and one can be missed if it's weakly localised, above all in a gap, or if it lies mostly on a displaced neighbour. Under 1,000 cm⁻¹ HSE06's values, which come from its forces, are now and then rough. ", "definitions": "A local mode here lies outside the perfect crystal's phonon bands (over 1% above their top, or in a gap and 2.5% clear of them), and has at least 30% of its kinetic energy on the light atoms and their neighbours. The defect's other atoms may have modes of their own, which are given apart, and only where they were calculated and lie over 2% above the bands. The point group is that of the atoms within about 3 Å of the defect, to 0.05 Å. Modes that it makes degenerate are given as one, at their mean, since the cell's shape and its k-points can split them, and can lower the point group too. Wavenumbers are harmonic unless they're called anharmonic, and are for each element's commonest isotope. Whether a mode shows in infrared absorption or Raman scattering isn't calculated. A light atom's force constants and own wavenumbers are with every other atom held, along its three principal axes, and aren't lines of a spectrum. Its quartiles are those of the wavenumbers among which its kinetic energy along that axis is shared once all atoms move. Inside the host's bands these are rough, since they rest mostly on the perfect crystal's force constants, and are no sharp lines. A small v is a vacancy.", "structure_in_r²SCAN": {"shape": "One H lies between the sites, with 1 Al at 1.66 Å. A 4-fold site of As is empty, 0.69 Å from the H.", "point_group": "C3v", "atoms_Å": {"H#1": "0.000 0.000 0.000", "Al#2": "0.964 0.955 -0.955", "As#3": "2.421 -0.393 -2.412", "As#4": "2.421 2.412 0.393", "As#5": "-0.384 2.412 -2.411"}, "largest_force_left_eV/Å": 0.009}, "electrons_in_r²SCAN": {"net_spin_μB": 0, "least_gap_within_one_spin_at_the_k_point_eV": 1.78, "energies_of_other_net_spins_above_it_unrelaxed_with_64_sites_and_one_k_point_eV": {"2 μB": 1.94}}, "top_of_the_host's_phonon_bands_in_r²SCAN": "404 cm⁻¹, from the force constants of a perfect cell of 216 sites. Those lack the long-range field of the longest longitudinal optical waves, which may lie higher, or in a gap. Without that field a gap among the optical bands can also close, and a mode in it then isn't listed.", "local_modes": [{"r²SCAN_wavenumber_cm⁻¹": 1535, "degeneracy": 1, "lies": "280% above the host's phonon bands", "motion": "It mainly stretches Al#2–H#1.", "shares_of_its_kinetic_energy": {"H#1": 0.97, "Al#2": 0.03}, "moves_for_a_longest_of_1": {"H#1": "-0.58 -0.58 0.58"}, "changes_of_bonds_with_those_moves": {"H#1–Al#2": 1.04}, "direction_of_H#1's_move": "0° from a ⟨111⟩ direction", "isotopes_in_r²SCAN": [{"change": "D in place of H at H#1", "wavenumber_cm⁻¹": 1104, "shift_cm⁻¹": -431.2, "ratio_of_H's_to_D's": 1.39}], "anharmonic_in_r²SCAN": {"fundamental_cm⁻¹": 1444, "change_from_the_harmonic_%": -5.9, "first_overtone_cm⁻¹": 2797, "fundamental_with_D_cm⁻¹": 1057, "ratio_of_H's_to_D's": 1.366, "change_in_Al#2–H#1_in_Å_and_energy_in_eV": ["-0.383 1.182", "-0.191 0.212", "0.000 0.000", "0.191 0.114", "0.383 0.343", "0.574 0.587", "0.765 0.806"], "notes": ["Of the terms that are left out, the neighbours' giving way to its mean pull would by itself lower it by roughly 1%."]}, "by_method_with_64_sites_and_one_k_point_cm⁻¹": {"r²SCAN": 1532, "HSE06": 1539, "PBEsol": 1411, "RPBE": 1457}, "methods'_range_as_%_of_their_mean": 8.7}, {"r²SCAN_wavenumber_cm⁻¹": 543, "degeneracy": 2, "split_in_this_cell_into_cm⁻¹": [544, 542], "lies": "34% above the host's phonon bands", "motion": "H#1 moves across its bond to Al#2: a bend, or wag.", "shares_of_its_kinetic_energy": {"H#1": 0.88, "Al#2": 0.07}, "isotopes_in_r²SCAN": [{"change": "D in place of H at H#1", "no_value": "It then mixes with other modes, or no longer counts as local."}], "by_method_with_64_sites_and_one_k_point_cm⁻¹": {"r²SCAN": 563, "HSE06": 549, "PBEsol": 521, "RPBE": 547}, "methods'_range_as_%_of_their_mean": 7.7}, {"r²SCAN_wavenumber_cm⁻¹": 275, "degeneracy": 1, "lies": "in the gap between the host's phonon bands, from 217 to 329 cm⁻¹", "motion": "It's mostly a motion of other atoms, with under a tenth of its kinetic energy on H#1.", "shares_of_its_kinetic_energy": {"Al#2": 0.63, "As#4": 0.08, "As#5": 0.08, "As#3": 0.08, "H#1": 0.02}, "moves_for_a_longest_of_1": {"H#1": "0.56 0.54 -0.52", "Al#2": "0.58 0.58 -0.57", "As#3": "-0.14 0.09 0.14", "As#4": "-0.14 -0.14 -0.09", "As#5": "0.09 -0.14 0.14"}, "isotopes_in_r²SCAN": [{"change": "D in place of H at H#1", "wavenumber_cm⁻¹": 272, "shift_cm⁻¹": -2.9, "ratio_of_H's_to_D's": 1.011}], "by_method_with_64_sites_and_one_k_point_cm⁻¹": {"r²SCAN": 275, "HSE06": 277, "PBEsol": 265, "RPBE": 273}, "methods'_range_as_%_of_their_mean": 4.3}], "light_atoms_in_r²SCAN": [{"atom": "H#1", "neighbours_Å": {"Al#2": 1.659}, "principal_axes": [{"axis": "-0.58 -0.58 0.58", "force_constant_eV/Å²": 8.46, "own_wavenumber_cm⁻¹": 1511, "quartiles_cm⁻¹": [1540, 1540, 1540]}, {"axis": "-0.81 0.48 -0.33", "force_constant_eV/Å²": 1.01, "own_wavenumber_cm⁻¹": 522, "quartiles_cm⁻¹": [540, 540, 540]}, {"axis": "0.09 0.66 0.75", "force_constant_eV/Å²": 1.0, "own_wavenumber_cm⁻¹": 519, "quartiles_cm⁻¹": [540, 540, 540]}], "harmonic_zero_point_energy_saved_by_D_meV": 46}], "bonds_by_method_with_64_sites_and_one_k_point_Å": {"H#1–Al#2": {"r²SCAN": 1.661, "HSE06": 1.659, "PBEsol": 1.693, "RPBE": 1.678}}, "host_crystal": {"primitive_cell_Å": ["2.8394 -2.8394 0.0000", "-2.8394 0.0000 -2.8393", "2.8394 2.8394 0.0000"], "supercell_matrices": {"64 sites": [[-2, -4, -2], [-2, 0, 2], [-2, 0, -2]]}}, "run_times": ["r²SCAN relaxation, force constants and local modes, in VASP, in the small cell, on a 2×2×2 k-mesh (64 atoms): 2,596 s on 32 vCPUs (AMD EPYC).", "r²SCAN relaxation and displacements, in VASP, in the small cell (64 atoms): 480 s on 16 vCPUs (Intel Xeon).", "HSE06 relaxation and displacements, in VASP, in the small cell (64 atoms): 504 s on 32 vCPUs (AMD EPYC).", "PBEsol relaxation and displacements, in VASP, in the small cell (64 atoms): 175 s on 16 vCPUs (AMD EPYC).", "RPBE relaxation and displacements, in VASP, in the small cell (64 atoms): 161 s on 16 vCPUs (Intel Xeon).", "r²SCAN single point at another spin, in VASP, in the small cell (64 atoms): 82 s on 16 vCPUs (Intel Xeon)."]}